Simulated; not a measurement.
{"formula": "Na3Ca2SbO6", "space_group": "Fddd", "property": "Bader charges", "method": {"name": "r²SCAN, with Bader's analysis of the density", "program": "our DFT code", "known_error": "In our tests on over 100 crystals, our DFT code's and VASP's mean charges of an element differed by 0.01 e in the median, and by about 0.3 e at most, in perchlorates, where our DFT code's match a calculation with all the electrons."}, "notes": ["A Bader charge is not an oxidation state: in a salt it's usually smaller, and in an alloy it also counts how the atoms share the space.", "Our own script averages the atoms' charges, and gives any maximum of the density on a bond between two like atoms of a non-metal or metalloid to those atoms.", "The values leave out spin–orbit coupling.", "The remaining notes are on the crystal's structure and ground state.", "The gap in r²SCAN is typically 20 to 30% too narrow, by our tests."], "caution": "The crystal's structure or ground state is in some doubt; see the notes after the results.", "values": {"mean_charges_e": {"Na": 0.86, "Ca": 1.55, "Sb": 2.93, "O": -1.44}, "mean_basin_volumes_Å3": {"Na": 8.3, "Ca": 11.5, "Sb": 9.4, "O": 16.1}}, "structure": {"origin_choice": 2, "cell": {"a": 6.603, "b": 9.487, "c": 19.638}, "sites": [["Na", "8a", 0.125, 0.125, 0.125], ["Na", "16g", 0.125, 0.125, 0.2886], ["Ca", "16g", 0.125, 0.125, 0.4555], ["Sb", "8b", 0.125, 0.125, 0.625], ["O", "16f", 0.125, 0.4124, 0.125], ["O", "32h", 0.0916, 0.3726, 0.8013]], "relaxed_in": "r²SCAN", "starting_structure": "a guess, made by putting other elements into another crystal's structure, and relaxing or resizing it with learned potentials"}, "ground_state": {"method": "r²SCAN", "program": "our DFT code", "energy_above_hull_meV_per_atom": 0, "magnetic_order": "none"}, "notes_on_the_results": {"notes": ["The remaining notes are on the crystal's structure and ground state.", "Learned potentials relaxed some other structures of this formula and put them higher, and DFT didn't calculate them, so one may still be lower."]}, "run_times": {"this_property": ["Our DFT code, r²SCAN single point with Bader charges (24 atoms, 135 k-points): 12 s on 16 vCPUs (Intel Xeon)."]}}